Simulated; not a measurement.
{"material": "P-4m2 AlGaAs₂(112) [zincblende (110)] on Cmc2₁ Bi₂GeO₅(100)", "family": "junctions of semiconductors and insulators", "design": {"substrate": "Bi2GeO5", "film": "AlGaAs2", "fit": 1}, "method": "One abrupt interface between two stoichiometric slabs in vacuum, at 0 K, with the film strained to the substrate. Indices are on the axes of each space group's standard setting. Each crystal was relaxed beforehand in r²SCAN+rVV10 in VASP. The learned potential PET-MAD ranked its faces and endings, and with D3 chose the arrangement, and but for magnetic metals and some other magnets set the film's thinning and inner displacements and each slab's far face, which DFT holds as they are. r²SCAN+rVV10 in our DFT code (PAW, 480 eV, dipole correction) relaxed up to 6 Å on each side of the interface, and the same atoms of each slab alone, for up to three pairs of endings. The values are those of the pair with the highest work of separation less the cost of its two cuts, which is the potential's less what the bare slabs gain in DFT. Band edges are those of the unstrained bulk crystals in HSE06, plus any spin–orbit shift, lined up by the atoms' potentials in each slab's middle, and followed to the interface along any field there. The spin–orbit shifts of Bi₂GeO₅ are HSE06's own, on that build. They're how far the whole zone's edges move, against the mean potential, when the coupling is turned on. The spin–orbit shifts of AlGaAs₂ are from r²SCAN in VASP.", "check_against_measurements": {"summary": "The valence offsets were compared with published measurements on 103 pairs, whatever face was measured, and the conduction offsets on 40, many of them derived from measured gaps. They were 0.91 and 0.93 eV off (root mean square). Half of the valence offsets were within 0.38 eV, but 19 missed by over 1 eV, and the worst by 3.9 eV. Sorted afterwards, those with a face that is said to be made neutral by a partly filled plane, or with a warning of a field, did no better than predicting no change, and those with a gap of over 6 eV were about 1.2 eV off. The work and the dipole are unchecked. About a fifth of the library was added after this comparison: most of its magnets, ordered alloys and semimetals, every crystal of over 24 atoms, and those with Pr, Nd or a noble gas.", "properties": {"valence offset": {"bar": "missed, with a mean error in a change of 0.92 eV, against a bar of 0.35 and 1.76 for predicting no change", "least_change_taken_as_resolved": "0.95 eV"}, "conduction offset": {"bar": "missed, with a mean error in a change of 0.70 eV, against a bar of 0.35 and 1.42 for predicting no change", "least_change_taken_as_resolved": "0.95 eV"}}}, "known_limit": "Our DFT code often warns that a k-mesh, which is shifted off Γ, lacks the crystal's symmetry. For 107 bulk crystals with that warning, the HSE06 gaps were within 0.1 eV of VASP's. Its effect on the slabs is untested.", "warnings": ["AlGaAs₂ is a small ordered cell, which stands for a crystal whose mixed atoms are usually disordered. Its gap and band edges may differ from a random one's by a few tenths of an eV.", "Nothing tests how far the two crystals would react in time, or whether this interface could be grown. Other faces, endings or oxygen contents can give very different values."], "caution": "Some of these results are doubtful; see the notes after them.", "substrate": {"formula": "Bi2GeO5", "space_group": "Cmc2_1", "lattice_lengths_A": [15.671, 5.484, 5.356], "face": "(100)", "cells_in_the_ending": 1, "outer_planes_before_relaxing": "O₂, Bi₂ at 1.3 Å, O₂ at 2.4 Å (the cut goes through a plane of O₄, and leaves it partly filled, with O₂)", "on_the_relaxed_bare_face": "each element's outermost atom lies at a depth of 0.0 Å for O, 0.9 Å for Bi and 3.5 Å for Ge", "hse06_gap_eV": 3.43, "r2scan_rvv10_gap_without_spin_orbit_coupling_eV": 2.92, "spin_orbit_coupling_included": true, "bare_ionisation_energy_eV": 8.16, "bare_electron_affinity_eV": 4.72}, "film": {"formula": "AlGaAs2", "space_group": "P-4m2", "lattice_lengths_A": [3.996, 3.996, 5.672], "face": "(112)", "cells_in_the_ending": 1, "outer_planes_before_relaxing": "AlGaAs₂, AlGaAs₂ at 2.0 Å", "on_the_relaxed_bare_face": "each element's outermost atom lies at a depth of 0.0 Å for As, 0.7 Å for Ga and 0.7 Å for Al", "note": "The lattice lengths are the unstrained crystal's, and the bare levels the strained film's.", "hse06_gap_eV": 1.75, "r2scan_rvv10_gap_without_spin_orbit_coupling_eV": 1.46, "spin_orbit_coupling_included": true, "bare_ionisation_energy_eV": 5.42, "bare_electron_affinity_eV": 3.67}, "fit": "2 cells of AlGaAs₂(112) on 3 of Bi₂GeO₅(100), with [1-10] along [010], in 88.1 Å² and 232 atoms; the film is strained by +0.3% and −3.0% in the plane and +1.2% along its normal", "values": {"valence_offset_eV": 2.76, "conduction_offset_eV": 1.08, "work_of_separation_J_per_m2": 1.5, "shortest_distance_across_A": 1.83, "interface_dipole_eV": 0.03, "alignment": "staggered (type II), with the lower conduction edge in Bi₂GeO₅ and the higher valence edge in AlGaAs₂"}, "standard_errors": {}, "definitions": {"valence_offset_eV": "The film's valence edge less the substrate's.", "conduction_offset_eV": "The film's conduction edge less the substrate's.", "work_of_separation_J_per_m2": "The energy to part the interface into two relaxed slabs, with the film still strained.", "shortest_distance_across_A": "The shortest distance between an atom of the substrate and one of the film.", "interface_dipole_eV": "How far joining raises the film's levels against the substrate's, from where a common vacuum level puts them."}, "search": ["the learned potential PET-MAD, with D3's dispersion, relaxed 32 placings, and has a work of separation of 1.48 J/m² for this one", "Bi₂GeO₅ ends, before relaxing and in one cell of its face, in O₂, Bi₂ at 1.3 Å, O₂ at 2.4 Å (the cut goes through a plane of O₄, and leaves it partly filled, with O₂)", "AlGaAs₂ ends, before relaxing and in one cell of its face, in AlGaAs₂, AlGaAs₂ at 2.0 Å", "AlGaAs₂'s indices are on its ordered cell's axes, and its (112) is the (110) face of its parent zincblende"], "other_endings": [], "bonding": "shortest distance across 1.83 Å (Al–O, the film's atom first); contacts within 1.17 times their covalent radii and 0.7 Å of both atoms' shortest: Al–O 4.5 per nm² at 1.83–1.87 Å, Ga–O 2.3 per nm² at 1.90–1.92 Å, As–Bi 4.5 per nm² at 2.78–3.05 Å", "structure": {"cell_A": [[0.0, 5.484, 0.0], [-16.068, 0.0, 0.0], [0.0, 0.0, 60.48]], "symbols": "O O Bi Bi O O Ge Ge O O O O Bi Bi O O O O Bi Bi O O Ge Ge O O O O Bi Bi O O O O Bi Bi O O Ge Ge O O O O Bi Bi O O O O Bi Bi O O Ge Ge O O O O Bi Bi O O O O Bi Bi O O Ge Ge O O O O Bi Bi O O O O Bi Bi O O Ge Ge O O O O Bi Bi O O O O Bi Bi O O Ge Ge O O O O Bi Bi O O O O Bi Bi O O Ge Ge O O O O Bi Bi O O O O Bi Bi O O Ge Ge O O O O Bi Bi O O As Ga Al As As Ga Al As As Ga Al As As Ga Al As As Ga Al As As Ga Al As As Ga Al As As Ga Al As As Ga Al As As Ga Al As As Ga Al As As Ga Al As As Ga Al As As Ga Al As As Ga Al As As Ga Al As As Ga Al As As Ga Al As As Ga Al As As Ga Al As As Ga Al As As Ga Al As", "substrate_atoms": 144, "positions_from_the_learned_potential_A": [[-8.9, 4.87, 7.75], [-6.22, 0.64, 7.76], [-10.74, 4.47, 8.64], [-8.06, 1.03, 8.65], [-7.3, 5.01, 10.13], [-9.98, 0.48, 10.14], [-10.49, 1.7, 11.25], [-7.81, 3.8, 11.25], [-6.77, 2.35, 10.97], [-9.44, 3.14, 10.97], [-10.35, 1.16, 12.9], [-7.67, 4.34, 12.9], [-8.02, 1.23, 13.9], [-10.7, 4.26, 13.9], [-6.57, 0.05, 15.17], [-9.25, 5.43, 15.17], [-9.25, 2.69, 15.2], [-6.57, 2.79, 15.2], [-10.7, 1.52, 16.47], [-8.02, 3.97, 16.47], [-7.58, 1.81, 17.58], [-10.26, 3.68, 17.58], [-10.55, 4.46, 19.1], [-7.87, 1.03, 19.1], [-6.9, 4.99, 19.1], [-9.58, 0.49, 19.1], [-10.26, 3.68, 20.62], [-7.58, 1.81, 20.62], [-8.02, 3.97, 21.74], [-10.7, 1.52, 21.74], [-6.57, 2.79, 23.01], [-9.25, 2.69, 23.01], [-9.25, 5.43, 23.03], [-6.57, 0.05, 23.03], [-10.7, 4.26, 24.3], [-8.02, 1.23, 24.3], [-7.58, 4.52, 25.41], [-10.3, 0.99, 25.43], [-10.53, 1.79, 26.93], [-7.76, 3.77, 26.96], [-6.87, 2.23, 26.91], [-9.51, 3.26, 27.02], [-10.18, 0.94, 28.41], [-7.4, 4.61, 28.41], [-8.07, 1.19, 30.15], [-10.78, 4.51, 29.08], [-6.56, 5.37, 30.93], [-9.38, 5.18, 30.8], [-3.55, 4.87, 7.75], [-0.87, 0.64, 7.76], [-5.39, 4.47, 8.64], [-2.71, 1.03, 8.65], [-1.94, 5.01, 10.13], [-4.62, 0.48, 10.14], [-5.13, 1.7, 11.25], [-2.45, 3.8, 11.25], [-1.41, 2.35, 10.97], [-4.09, 3.14, 10.97], [-4.99, 1.16, 12.9], [-2.32, 4.34, 12.9], [-2.66, 1.23, 13.9], [-5.34, 4.26, 13.9], [-1.22, 0.05, 15.17], [-3.9, 5.43, 15.17], [-3.9, 2.69, 15.2], [-1.22, 2.79, 15.2], [-5.34, 1.52, 16.47], [-2.66, 3.97, 16.47], [-2.23, 1.81, 17.58], [-4.9, 3.68, 17.58], [-5.19, 4.46, 19.1], [-2.51, 1.03, 19.1], [-1.55, 4.99, 19.1], [-4.22, 0.49, 19.1], [-4.9, 3.68, 20.62], [-2.23, 1.81, 20.62], [-2.66, 3.97, 21.74], [-5.34, 1.52, 21.74], [-1.22, 2.79, 23.01], [-3.9, 2.69, 23.01], [-3.9, 5.43, 23.03], [-1.22, 0.05, 23.03], [-5.34, 4.26, 24.3], [-2.66, 1.23, 24.3], [-2.25, 4.51, 25.37], [-4.79, 0.87, 25.59], [-5.16, 1.76, 27.02], [-2.51, 3.83, 26.94], [-1.54, 2.34, 27.03], [-4.23, 3.28, 27.03], [-4.92, 1.09, 28.62], [-2.26, 4.78, 28.36], [-2.77, 1.64, 30.2], [-5.23, 4.6, 29.44], [-1.39, 0.09, 30.96], [-3.82, 5.42, 30.93], [-14.26, 4.87, 7.75], [-11.58, 0.64, 7.76], [-0.03, 4.47, 8.64], [-13.42, 1.03, 8.65], [-12.66, 5.01, 10.13], [-15.34, 0.48, 10.14], [-15.84, 1.7, 11.25], [-13.16, 3.8, 11.25], [-12.12, 2.35, 10.97], [-14.8, 3.14, 10.97], [-15.71, 1.16, 12.9], [-13.03, 4.34, 12.9], [-13.37, 1.23, 13.9], [-16.05, 4.26, 13.9], [-11.93, 0.05, 15.17], [-14.61, 5.43, 15.17], [-14.61, 2.69, 15.2], [-11.93, 2.79, 15.2], [-16.05, 1.52, 16.47], [-13.37, 3.97, 16.47], [-12.94, 1.81, 17.58], [-15.62, 3.68, 17.58], [-15.9, 4.46, 19.1], [-13.22, 1.03, 19.1], [-12.26, 4.99, 19.1], [-14.94, 0.49, 19.1], [-15.62, 3.68, 20.62], [-12.94, 1.81, 20.62], [-13.37, 3.97, 21.74], [-16.05, 1.52, 21.74], [-11.93, 2.79, 23.01], [-14.61, 2.69, 23.01], [-14.61, 5.43, 23.03], [-11.93, 0.05, 23.03], [-16.05, 4.26, 24.3], [-13.37, 1.23, 24.3], [-13.03, 4.43, 25.31], [-15.57, 0.98, 25.56], [-15.91, 1.79, 27.04], [-13.24, 3.81, 26.91], [-12.2, 2.36, 27.1], [-14.92, 3.29, 27.16], [-15.68, 1.02, 28.58], [-12.78, 4.88, 28.2], [-13.34, 1.27, 30.16], [-0.22, 4.63, 29.47], [-11.82, 5.39, 30.78], [-14.66, 5.33, 30.88], [-0.58, 2.69, 52.73], [-2.57, 3.87, 52.04], [-6.61, 3.87, 52.05], [-4.58, 2.72, 52.72], [-6.6, 0.17, 50.43], [-0.57, 1.56, 50.53], [-4.6, 1.56, 50.55], [-2.59, 0.18, 50.42], [-4.58, 2.88, 48.46], [-6.6, 4.27, 48.41], [-2.58, 4.28, 48.4], [-0.58, 2.89, 48.44], [-2.57, 0.18, 46.4], [-4.59, 1.54, 46.41], [-0.56, 1.55, 46.4], [-6.6, 0.16, 46.41], [-0.57, 2.92, 44.38], [-2.59, 4.29, 44.38], [-6.6, 4.29, 44.37], [-4.6, 2.9, 44.38], [-6.6, 0.18, 42.35], [-0.59, 1.54, 42.36], [-4.6, 1.55, 42.35], [-2.6, 0.16, 42.35], [-4.6, 2.92, 40.33], [-6.62, 4.29, 40.33], [-2.6, 4.29, 40.32], [-0.6, 2.9, 40.33], [-2.6, 0.18, 38.3], [-4.62, 1.54, 38.31], [-0.59, 1.55, 38.3], [-6.63, 0.16, 38.3], [-0.59, 2.92, 36.28], [-2.6, 4.3, 36.25], [-6.6, 4.27, 36.31], [-4.61, 2.9, 36.27], [-6.58, 0.15, 34.31], [-0.64, 1.61, 34.2], [-4.58, 1.55, 34.22], [-2.6, 0.21, 34.25], [-4.48, 2.92, 32.22], [-14.67, 4.21, 32.41], [-2.58, 4.62, 32.06], [-0.7, 2.93, 32.15], [-8.61, 2.69, 52.73], [-10.61, 3.87, 52.04], [-14.64, 3.87, 52.05], [-12.62, 2.72, 52.72], [-14.63, 0.17, 50.43], [-8.6, 1.56, 50.53], [-12.63, 1.56, 50.55], [-10.62, 0.18, 50.42], [-12.62, 2.88, 48.46], [-14.63, 4.27, 48.41], [-10.62, 4.28, 48.4], [-8.61, 2.89, 48.44], [-10.6, 0.18, 46.4], [-12.62, 1.54, 46.41], [-8.6, 1.55, 46.4], [-14.63, 0.16, 46.41], [-8.6, 2.92, 44.38], [-10.62, 4.29, 44.38], [-14.63, 4.29, 44.37], [-12.63, 2.9, 44.38], [-14.64, 0.18, 42.35], [-8.62, 1.54, 42.36], [-12.63, 1.55, 42.35], [-10.63, 0.16, 42.35], [-12.64, 2.92, 40.33], [-14.65, 4.29, 40.33], [-10.63, 4.29, 40.32], [-8.63, 2.9, 40.33], [-10.63, 0.18, 38.3], [-12.65, 1.54, 38.31], [-8.63, 1.55, 38.3], [-14.66, 0.16, 38.3], [-8.61, 2.9, 36.29], [-10.64, 4.25, 36.27], [-14.67, 4.3, 36.28], [-12.67, 2.92, 36.29], [-14.69, 0.22, 34.31], [-8.61, 1.49, 34.3], [-12.64, 1.54, 34.29], [-10.64, 0.16, 34.26], [-12.6, 2.9, 32.31], [-6.64, 4.14, 32.4], [-10.64, 4.68, 32.04], [-8.71, 2.83, 32.31]], "relaxed_positions_A": [[-8.9, 4.87, 7.75], [-6.22, 0.64, 7.76], [-10.74, 4.47, 8.64], [-8.06, 1.03, 8.65], [-7.3, 5.01, 10.13], [-9.98, 0.48, 10.14], [-10.49, 1.7, 11.25], [-7.81, 3.8, 11.25], [-6.77, 2.35, 10.97], [-9.44, 3.14, 10.97], [-10.35, 1.16, 12.9], [-7.67, 4.34, 12.9], [-8.02, 1.23, 13.9], [-10.7, 4.26, 13.9], [-6.57, 0.05, 15.17], [-9.25, 5.43, 15.17], [-9.25, 2.69, 15.2], [-6.57, 2.79, 15.2], [-10.7, 1.52, 16.47], [-8.02, 3.97, 16.47], [-7.58, 1.81, 17.58], [-10.26, 3.68, 17.58], [-10.55, 4.46, 19.1], [-7.87, 1.03, 19.1], [-6.9, 4.99, 19.1], [-9.58, 0.49, 19.1], [-10.26, 3.68, 20.62], [-7.58, 1.81, 20.62], [-8.02, 3.97, 21.74], [-10.7, 1.52, 21.74], [-6.57, 2.79, 23.01], [-9.25, 2.69, 23.01], [-9.25, 5.43, 23.03], [-6.57, 0.05, 23.03], [-10.7, 4.26, 24.3], [-8.02, 1.23, 24.3], [-7.59, 4.54, 25.39], [-10.32, 0.97, 25.39], [-10.55, 1.79, 26.89], [-7.78, 3.76, 26.93], [-6.89, 2.22, 26.81], [-9.53, 3.26, 26.94], [-10.2, 0.96, 28.39], [-7.43, 4.55, 28.41], [-8.05, 1.24, 30.12], [-10.75, 4.52, 29.07], [-6.54, 5.43, 30.92], [-9.37, 5.24, 30.77], [-3.55, 4.87, 7.75], [-0.87, 0.64, 7.76], [-5.39, 4.47, 8.64], [-2.71, 1.03, 8.65], [-1.94, 5.01, 10.13], [-4.62, 0.48, 10.14], [-5.13, 1.7, 11.25], [-2.45, 3.8, 11.25], [-1.41, 2.35, 10.97], [-4.09, 3.14, 10.97], [-4.99, 1.16, 12.9], [-2.32, 4.34, 12.9], [-2.66, 1.23, 13.9], [-5.34, 4.26, 13.9], [-1.22, 0.05, 15.17], [-3.9, 5.43, 15.17], [-3.9, 2.69, 15.2], [-1.22, 2.79, 15.2], [-5.34, 1.52, 16.47], [-2.66, 3.97, 16.47], [-2.23, 1.81, 17.58], [-4.9, 3.68, 17.58], [-5.19, 4.46, 19.1], [-2.51, 1.03, 19.1], [-1.55, 4.99, 19.1], [-4.22, 0.49, 19.1], [-4.9, 3.68, 20.62], [-2.23, 1.81, 20.62], [-2.66, 3.97, 21.74], [-5.34, 1.52, 21.74], [-1.22, 2.79, 23.01], [-3.9, 2.69, 23.01], [-3.9, 5.43, 23.03], [-1.22, 0.05, 23.03], [-5.34, 4.26, 24.3], [-2.66, 1.23, 24.3], [-2.24, 4.53, 25.37], [-4.81, 0.85, 25.54], [-5.18, 1.74, 26.97], [-2.53, 3.8, 26.92], [-1.55, 2.3, 26.92], [-4.25, 3.27, 26.93], [-4.97, 1.11, 28.58], [-2.3, 4.67, 28.39], [-2.71, 1.73, 30.23], [-5.19, 4.64, 29.45], [-1.37, 0.12, 30.94], [-3.8, 5.49, 30.91], [-14.26, 4.87, 7.75], [-11.58, 0.64, 7.76], [-0.03, 4.47, 8.64], [-13.42, 1.03, 8.65], [-12.66, 5.01, 10.13], [-15.34, 0.48, 10.14], [-15.84, 1.7, 11.25], [-13.16, 3.8, 11.25], [-12.12, 2.35, 10.97], [-14.8, 3.14, 10.97], [-15.71, 1.16, 12.9], [-13.03, 4.34, 12.9], [-13.37, 1.23, 13.9], [-16.05, 4.26, 13.9], [-11.93, 0.05, 15.17], [-14.61, 5.43, 15.17], [-14.61, 2.69, 15.2], [-11.93, 2.79, 15.2], [-16.05, 1.52, 16.47], [-13.37, 3.97, 16.47], [-12.94, 1.81, 17.58], [-15.62, 3.68, 17.58], [-15.9, 4.46, 19.1], [-13.22, 1.03, 19.1], [-12.26, 4.99, 19.1], [-14.94, 0.49, 19.1], [-15.62, 3.68, 20.62], [-12.94, 1.81, 20.62], [-13.37, 3.97, 21.74], [-16.05, 1.52, 21.74], [-11.93, 2.79, 23.01], [-14.61, 2.69, 23.01], [-14.61, 5.43, 23.03], [-11.93, 0.05, 23.03], [-16.05, 4.26, 24.3], [-13.37, 1.23, 24.3], [-13.04, 4.43, 25.29], [-15.56, 0.96, 25.52], [-15.92, 1.78, 27.0], [-13.24, 3.81, 26.88], [-12.23, 2.34, 27.03], [-14.93, 3.29, 27.1], [-15.72, 1.03, 28.56], [-12.77, 4.85, 28.19], [-13.32, 1.29, 30.15], [-0.21, 4.63, 29.47], [-11.8, 5.39, 30.75], [-14.66, 5.34, 30.87], [-0.58, 2.72, 52.74], [-2.57, 3.89, 52.05], [-6.61, 3.89, 52.07], [-4.58, 2.74, 52.74], [-6.59, 0.19, 50.45], [-0.57, 1.58, 50.55], [-4.59, 1.58, 50.57], [-2.58, 0.2, 50.43], [-4.58, 2.9, 48.47], [-6.59, 4.29, 48.42], [-2.58, 4.3, 48.42], [-0.58, 2.91, 48.46], [-2.57, 0.2, 46.42], [-4.59, 1.56, 46.42], [-0.56, 1.57, 46.42], [-6.6, 0.18, 46.42], [-0.57, 2.94, 44.39], [-2.59, 4.31, 44.4], [-6.59, 4.31, 44.39], [-4.6, 2.92, 44.4], [-6.6, 0.2, 42.37], [-0.58, 1.56, 42.37], [-4.59, 1.57, 42.36], [-2.59, 0.18, 42.37], [-4.6, 2.94, 40.34], [-6.62, 4.31, 40.35], [-2.59, 4.31, 40.34], [-0.59, 2.92, 40.34], [-2.6, 0.2, 38.32], [-4.62, 1.56, 38.32], [-0.59, 1.57, 38.31], [-6.63, 0.18, 38.32], [-0.59, 2.94, 36.29], [-2.6, 4.32, 36.27], [-6.6, 4.3, 36.31], [-4.6, 2.93, 36.29], [-6.57, 0.18, 34.31], [-0.64, 1.62, 34.22], [-4.56, 1.59, 34.24], [-2.59, 0.22, 34.27], [-4.43, 2.97, 32.23], [-14.65, 4.22, 32.4], [-2.58, 4.69, 32.04], [-0.74, 2.98, 32.19], [-8.61, 2.72, 52.74], [-10.6, 3.89, 52.05], [-14.64, 3.89, 52.07], [-12.62, 2.74, 52.74], [-14.63, 0.19, 50.45], [-8.6, 1.58, 50.55], [-12.63, 1.58, 50.57], [-10.62, 0.2, 50.43], [-12.61, 2.9, 48.47], [-14.63, 4.29, 48.42], [-10.62, 4.3, 48.42], [-8.61, 2.91, 48.46], [-10.6, 0.2, 46.42], [-12.62, 1.56, 46.42], [-8.6, 1.57, 46.42], [-14.63, 0.18, 46.42], [-8.6, 2.94, 44.39], [-10.62, 4.31, 44.4], [-14.63, 4.31, 44.39], [-12.63, 2.92, 44.4], [-14.63, 0.2, 42.37], [-8.62, 1.56, 42.37], [-12.63, 1.57, 42.36], [-10.63, 0.18, 42.37], [-12.63, 2.94, 40.34], [-14.65, 4.31, 40.35], [-10.63, 4.31, 40.34], [-8.63, 2.92, 40.34], [-10.63, 0.2, 38.32], [-12.65, 1.56, 38.32], [-8.63, 1.57, 38.31], [-14.66, 0.18, 38.32], [-8.61, 2.92, 36.29], [-10.63, 4.27, 36.3], [-14.67, 4.32, 36.3], [-12.66, 2.93, 36.3], [-14.69, 0.23, 34.3], [-8.62, 1.52, 34.3], [-12.64, 1.55, 34.3], [-10.63, 0.16, 34.26], [-12.58, 2.91, 32.29], [-6.63, 4.19, 32.38], [-10.6, 4.71, 32.01], [-8.69, 2.87, 32.29]], "largest_force_eV_per_A": 0.061}, "notes_on_the_results": {"warnings": ["Bi₂GeO₅'s bare levels, and so the dipole, are those of its partly filled plane, and may be far from a real surface's. So may the line-up, where the crystals hardly bond.", "The comparison with measurements had no search of the whole zone, and took every spin–orbit shift from r²SCAN, so it doesn't test how the edges of Bi₂GeO₅ are found here."]}, "run_times": ["structure search with the learned potential PET-MAD and D3 (232 atoms): 524 s on 16 vCPUs (Intel Xeon).", "r²SCAN+rVV10 potentials and edges of a bulk crystal in our DFT code, 2 runs (4 to 16 atoms): 7 to 19 s each on 16 vCPUs (AMD EPYC, Intel Xeon).", "HSE06 band edges of a bulk crystal in our DFT code, 2 runs (4 to 16 atoms): 9 to 34 s each on 16 vCPUs (AMD EPYC, Intel Xeon).", "r²SCAN+rVV10 relaxation of a slab in our DFT code, 3 runs (88 to 232 atoms): 177 to 3,163 s each on 16 vCPUs (AMD EPYC, Intel Xeon).", "r²SCAN+rVV10 single point of a slab in our DFT code, 3 runs (88 to 232 atoms): 69 to 709 s each on 16 vCPUs (AMD EPYC, Intel Xeon).", "HSE06 band edges of Bi₂GeO₅, at listed points and over the zone, in our DFT code (16 atoms): 24 s on 16 vCPUs (Intel Xeon).", "HSE06 band edges of Bi₂GeO₅ over the zone, without and with spin–orbit coupling, each started from r²SCAN, in our DFT code (16 atoms): 368 s on 16 vCPUs (Intel Xeon).", "HSE06 band edges of AlGaAs₂, at listed points and over the zone, in our DFT code (4 atoms): 11 s on 16 vCPUs (AMD EPYC)."]}